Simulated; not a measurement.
{"property": "how strain changes a point defect's energies", "host": "zinc-blende ZnSe", "formula": "ZnSe", "defect": "a vacancy of Se paired with a vacancy of Se", "symbol": "v_Se–v_Se", "method": "Plane-wave PAW DFT, in a supercell of 256 sites with one k-point away from Γ, Gaussian smearing of 0.01 eV and no symmetry, at 0 K and without vibrations, dispersion or spin–orbit coupling. Each charge starts from its own lowest site, structure and spin, which a search of many sites, rebonded shapes and random moves had found in r²SCAN and HSE06, without strain and with an older build. Other low shapes or spins were tried again here, and any that came lower was taken. HSE06 relaxed the atoms to 0.005 eV/Å without strain, and to 0.01 at each strain of the series. DD-r²SCAN and r²SCAN each moved the atoms again, without strain. Each method has its own lattice and elastic constants, and its cutoff's middle is 390 eV in HSE06, 450 eV in DD-r²SCAN and 450 eV in r²SCAN. DD-r²SCAN is a dielectric-dependent global hybrid on r²SCAN, whose 15.6% of exact exchange is the inverse of r²SCAN's optical permittivity. G₀W₀ gives only the slope of the host's gap, on r²SCAN's orbitals and lattice and among 6×6×6 k-points. Each relaxed cell was searched for lower electronic states. A strained one starts from the unstrained structure and magnetic order, so another form may come lower under strain. Dipoles come from the stress less the perfect supercell's, averaged over the defect's own symmetry. Charged formation energies have Kumagai and Oba's correction, with r²SCAN's static permittivity and its slope in the strain. Their dipoles take the band edge's own slope, in place of the program's estimated offset.", "known_error": "Against measurements, and as a share of their mean size, HSE06 missed the volumes of 12 dopants in Si, Ge, GaAs and diamond by 20% on average, the pressure shifts of 16 levels in Si, Ge, GaAs and InP by 19%, and the traceless dipoles of 6 defects in Si and diamond by 26%, with every clear sign right. Most of those levels' shifts are largely the band's own. No other host was checked, and so no oxide or nitride.", "definitions": "Strain and stress are positive in tension. The conventional cell's a lies along x and its b in the plane of x and y, and tensors are listed as xx, yy, zz, yz, xz and xy. The elastic dipole is minus the formation energy's slope in the strain, with the atoms' chemical potentials fixed. The relaxation volume is that energy's slope in the pressure, where 1 Å³ is 6.24 meV/GPa. It's the crystal's change of volume at a fixed number of sites. An atom's listed neighbours are only its nearest, and may leave out bonds that are over about a tenth longer. So these volumes and the series leave out the new site that a vacancy's atom may take elsewhere, which its formation volume and enthalpy would include. A charged defect's values depend on where its electrons go, and have the Fermi level tied to the valence band's top unless they name the conduction band. Where a strain splits either edge, dipoles and slopes take its mean, while the series takes the highest valence state and the lowest conduction one. Under biaxial strain the crystal is a film on the named plane with a free face, and under uniaxial stress a bar along the named direction with free sides, both by linear elasticity. Slopes are for the printed orientation under each equivalent plane or direction. The series takes at each sign the one that lowers the energy most, as if the defect could turn. Each charge is oriented and turned by itself, so the difference of two charges' printed slopes needn't be a level's.", "notes": ["At the charge +4: In the search this pair lay above its separated parts at every Fermi level, so it isn't bound, and would last only while they can't move.", "In HSE06 a first series tipped the charge 0 into a form that is 0.01 eV lower even without strain, and all its values are for that form.", "At a volume change of -1.5% in HSE06, the charge 0 may have changed its form, as an atom moved 0.87 Å and its energy is 20 meV lower than the stresses account for.", "In HSE06 the relaxation volume of the charge 0 is -24.4 Å³ by the energies at the two pressures, against -19.6 by the stress, so it's unsure or changes quickly with the volume."], "host_crystal": {"space_group": "F-43m", "a_b_c_Å": {"HSE06": [5.701, 5.701, 5.701], "DD-r²SCAN": [5.664, 5.664, 5.664], "r²SCAN": [5.667, 5.667, 5.667]}, "volume_per_atom_Å3": {"HSE06": 23.16, "DD-r²SCAN": 22.71, "r²SCAN": 22.74}, "bulk_modulus_GPa": {"HSE06": 62, "DD-r²SCAN": 67, "r²SCAN": 65}, "elastic_constants_in_HSE06_GPa": {"C11": 87, "C12": 50, "C44": 40}, "band_gap_eV": {"HSE06": 2.34, "DD-r²SCAN": 2.82, "r²SCAN": 1.88}, "gap_under_pressure_meV_per_GPa": {"HSE06": 72.1, "DD-r²SCAN": 69.9, "r²SCAN": 65.6, "G₀W₀": 77.5}, "dipole_to_add_per_unit_charge_for_the_conduction_band_in_HSE06_eV": [4.5, 4.5, 4.5, 0.0, 0.0, 0.0]}, "states": [{"charge": 4, "net_spin_μB": 0, "structure_in_HSE06": {"point_group_within_0.04_Å": "mm2", "in_words": "One Zn lies between the sites, with 2 Se at 2.26 Å. A site of Se, which in the perfect crystal has 4 neighbours at a mean 2.47 Å, is empty, with 3 Zn at 3.11 to 3.12 Å from its middle. A second has the same distances. A site of Zn, which in the perfect crystal has 4 neighbours at a mean 2.47 Å, is empty, with 2 Se at 2.70 Å from its middle. The host's other largest moves are Zn by 0.65 Å, Zn by 0.64 Å, Zn by 0.64 Å and Zn by 0.64 Å.", "nearest_atoms_Å": ["Zn 1.57 0.00 0.00", "Se 1.95 1.58 1.58", "Se 1.95 -1.58 -1.58", "Zn 0.80 -3.22 3.22", "Zn 0.80 3.22 -3.22", "Zn -2.79 3.25 0.35", "Zn -2.79 -0.35 -3.25", "Zn -2.79 0.35 3.25", "Zn -2.79 -3.25 -0.35"]}, "Bader_charges_and_volumes_in_HSE06": "Zn +0.78 e and 21.2 Å³; the perfect host's Se -0.86 e and 31.6 Å³; the perfect host's Zn +0.86 e and 14.7 Å³", "elastic_dipole_eV": {"HSE06": [22.6, 22.3, 22.3, 0.7, 0.0, 0.0], "DD-r²SCAN": [23.3, 23.1, 23.1, 0.7, 0.0, 0.0], "r²SCAN": [23.1, 22.8, 22.8, 0.7, 0.0, 0.0]}, "relaxation_volume_Å3": {"HSE06": 57.7, "DD-r²SCAN": 55.4, "r²SCAN": 56.2}, "relaxation_volume_with_the_Fermi_level_at_the_conduction_band_Å3": {"HSE06": 104.0, "DD-r²SCAN": 100.3, "r²SCAN": 98.3}, "slopes_of_the_formation_energy": {"meV_per_%_of_biaxial_strain": {"(0 0 1), (0 1 0)": {"HSE06": -192, "DD-r²SCAN": -192, "r²SCAN": -191}, "(1 0 0)": {"HSE06": -186, "DD-r²SCAN": -188, "r²SCAN": -186}}, "meV_per_%_of_strain_under_uniaxial_stress": {"[1 1 0], [1 -1 0], [1 0 -1], [1 0 1]": {"HSE06": -97, "DD-r²SCAN": -97, "r²SCAN": -96}, "[0 1 1]": {"HSE06": -100, "DD-r²SCAN": -102, "r²SCAN": -100}, "[0 1 -1]": {"HSE06": -86, "DD-r²SCAN": -88, "r²SCAN": -87}}}}, {"charge": 2, "net_spin_μB": 0, "structure_in_HSE06": {"point_group_within_0.04_Å": "1", "in_words": "One Zn lies between the sites, with 1 Se at 2.58 Å, 1 Zn at 2.61 Å and 1 Se at 2.81 Å. A site of Se, which in the perfect crystal has 4 neighbours at a mean 2.47 Å, is empty, with 1 Zn at 1.98 Å and 2 Zn at 2.90 to 2.95 Å from its middle. A site of Se, which in the perfect crystal has 4 neighbours at a mean 2.47 Å, is empty, with 3 Zn at 3.08 to 3.09 Å from its middle. A site of Zn, which in the perfect crystal has 4 neighbours at a mean 2.47 Å, is empty, with 1 Se at 2.15 Å and 1 Se at 2.39 Å from its middle. The host's other largest moves are Zn by 0.62 Å, Zn by 0.61 Å, Zn by 0.60 Å and Zn by 0.53 Å.", "nearest_atoms_Å": ["Zn 0.42 0.73 -0.38", "Zn -1.61 2.33 -0.03", "Se 2.00 -1.45 -1.20", "Se 2.14 1.17 1.50", "Zn 1.05 2.88 -2.96", "Zn -2.29 -0.52 -3.04", "Zn 1.16 -3.44 3.34", "Zn -2.38 0.11 3.34", "Zn -2.37 -3.49 -0.23"]}, "Bader_charges_and_volumes_in_HSE06": "Zn +0.33 e and 27.5 Å³", "elastic_dipole_eV": {"HSE06": [1.8, 3.5, 5.5, -0.1, 0.6, 3.6], "DD-r²SCAN": [0.9, 2.9, 4.9, -0.3, 0.7, 3.8], "r²SCAN": [0.7, 2.7, 4.5, -0.1, 0.8, 3.7]}, "relaxation_volume_Å3": {"HSE06": 9.3, "DD-r²SCAN": 7.0, "r²SCAN": 6.5}, "relaxation_volume_with_the_Fermi_level_at_the_conduction_band_Å3": {"HSE06": 32.4, "DD-r²SCAN": 29.4, "r²SCAN": 27.5}, "slopes_of_the_formation_energy": {"meV_per_%_of_biaxial_strain": {"(0 0 1)": {"HSE06": 10, "DD-r²SCAN": 20, "r²SCAN": 19}, "(0 1 0)": {"HSE06": -32, "DD-r²SCAN": -25, "r²SCAN": -20}, "(1 0 0)": {"HSE06": -70, "DD-r²SCAN": -67, "r²SCAN": -65}}, "meV_per_%_of_strain_under_uniaxial_stress": {"[1 1 0]": {"HSE06": -31, "DD-r²SCAN": -28, "r²SCAN": -27}, "[1 -1 0]": {"HSE06": 41, "DD-r²SCAN": 48, "r²SCAN": 46}, "[1 0 -1]": {"HSE06": -10, "DD-r²SCAN": -6, "r²SCAN": -2}, "[0 1 1]": {"HSE06": -34, "DD-r²SCAN": -31, "r²SCAN": -32}, "[0 1 -1]": {"HSE06": -36, "DD-r²SCAN": -37, "r²SCAN": -34}, "[1 0 1]": {"HSE06": -22, "DD-r²SCAN": -19, "r²SCAN": -18}}}}, {"charge": 0, "net_spin_μB": 0, "structure_in_HSE06": {"point_group_within_0.04_Å": "m", "in_words": "One Zn lies between the sites, with 1 Zn at 2.49 Å and 2 Se at 2.60 Å. A site of Se, which in the perfect crystal has 4 neighbours at a mean 2.47 Å, is empty, with 1 Zn at 2.13 Å and 2 Zn at 2.91 Å from its middle. A site of Se, which in the perfect crystal has 4 neighbours at a mean 2.47 Å, is empty, with 2 Zn at 1.76 Å and 1 Zn at 2.83 Å from its middle. A site of Zn, which in the perfect crystal has 4 neighbours at a mean 2.47 Å, is empty, with 2 Se at 2.35 Å from its middle. The host's other largest moves are Zn by 0.76 Å, Zn by 0.76 Å, Zn by 0.44 Å and Zn by 0.44 Å.", "nearest_atoms_Å": ["Zn 0.74 0.63 -0.63", "Zn -1.92 -0.78 2.60", "Zn -1.92 -2.60 0.78", "Zn 0.60 2.39 -2.39", "Se 2.06 1.19 1.53", "Se 2.06 -1.53 -1.19", "Zn 0.89 -3.28 3.28", "Zn -2.40 2.88 0.48", "Zn -2.40 -0.48 -2.88"]}, "Bader_charges_and_volumes_in_HSE06": "Zn +0.35 e and 26.5 Å³", "elastic_dipole_eV": {"HSE06": [-6.0, -8.4, -8.4, -2.5, -1.2, 1.2], "DD-r²SCAN": [-7.9, -10.1, -10.1, -2.6, -1.3, 1.3], "r²SCAN": [-8.0, -10.1, -10.1, -2.6, -1.3, 1.3]}, "relaxation_volume_Å3": {"HSE06": -19.6, "DD-r²SCAN": -22.4, "r²SCAN": -23.1}, "slopes_of_the_formation_energy": {"meV_per_%_of_biaxial_strain": {"(0 0 1), (0 1 0)": {"HSE06": 47, "DD-r²SCAN": 61, "r²SCAN": 63}, "(1 0 0)": {"HSE06": 99, "DD-r²SCAN": 109, "r²SCAN": 108}}, "meV_per_%_of_strain_under_uniaxial_stress": {"[1 1 0], [1 0 -1]": {"HSE06": 12, "DD-r²SCAN": 18, "r²SCAN": 18}, "[1 -1 0], [1 0 1]": {"HSE06": 36, "DD-r²SCAN": 44, "r²SCAN": 45}, "[0 1 1]": {"HSE06": 75, "DD-r²SCAN": 81, "r²SCAN": 81}, "[0 1 -1]": {"HSE06": 25, "DD-r²SCAN": 29, "r²SCAN": 29}}}}], "levels": [{"transition": "(+4/+2)", "above_the_valence_band_eV": {"HSE06": 0.62, "DD-r²SCAN": 0.65, "r²SCAN": 0.11}, "growth_of_its_distance_from_the_valence_band_meV_per_GPa": {"HSE06": -151, "DD-r²SCAN": -151, "r²SCAN": -155}, "growth_of_its_distance_from_the_conduction_band_meV_per_GPa": {"HSE06": 223, "DD-r²SCAN": 221, "r²SCAN": 221}}, {"transition": "(+2/0)", "above_the_valence_band_eV": {"HSE06": 1.55, "DD-r²SCAN": 1.61, "r²SCAN": 1.04}, "growth_of_its_distance_from_the_valence_band_meV_per_GPa": {"HSE06": -90, "DD-r²SCAN": -92, "r²SCAN": -92}, "growth_of_its_distance_from_the_conduction_band_meV_per_GPa": {"HSE06": 162, "DD-r²SCAN": 162, "r²SCAN": 158}}], "agreement_of_the_methods": "Each of the defect's volumes and slopes has 3 methods. Of the 29 that aren't close to zero, they agree on every sign, and their range is a median 8% of the largest size. They agree on the order of the charges' volumes. ", "series_in_HSE06": {"hydrostatic_pressure": {"volume_change_%": [-1.5, 0.0, 1.5], "pressure_GPa": [0.97, 0.0, -0.9], "band_gap_eV": [2.405, 2.338, 2.271], "charge_+4": {"change_in_formation_energy_meV": [334, 0, -339], "the_same_at_the_conduction_band_meV": [603, 0, -605], "mean_distance_from_an_empty_site_of_Se_to_its_neighbours_less_any_that_has_left_its_site_Å": [3.081, 3.114, 3.148]}, "charge_+2": {"change_in_formation_energy_meV": [43, 0, -69], "the_same_at_the_conduction_band_meV": [178, 0, -202], "mean_distance_from_an_empty_site_of_Se_to_its_neighbours_less_any_that_has_left_its_site_Å": [2.788, 2.846, 2.902]}, "charge_0": {"change_in_formation_energy_meV": [-190, 0, 93], "mean_distance_from_an_empty_site_of_Se_to_its_neighbours_less_any_that_has_left_its_site_Å": [2.203, 2.381, 2.444]}, "(+4/+2)_above_the_valence_band_eV": [0.47, 0.615, 0.75], "(+2/0)_above_the_valence_band_eV": [1.433, 1.55, 1.631]}, "biaxial_strain_on_(0 0 1)_unless_another_is_named": {"strain_%": [-2.0, -1.0, 0.0, 1.0, 2.0], "stress_GPa": [-1.68, -0.82, 0.0, 0.77, 1.49], "volume_change_per_unit_strain": 0.85, "band_gap_eV": [2.349, 2.346, 2.338, 2.247, 2.16], "rise_of_the_valence_top_beyond_its_mean_slope_meV": [60, 28, 0, 51, 98], "what_spin–orbit_coupling_would_add_to_that_rise_meV": [1, 0, 0, -23, -39], "charge_+4": {"plane": ["(1 0 0)", "(1 0 0)", null, "(0 0 1)", "(0 0 1)"], "change_in_formation_energy_meV": [565, 288, 0, 0, -42], "the_same_at_the_conduction_band_meV": [610, 322, 0, -362, -753], "mean_distance_from_an_empty_site_of_Se_to_its_neighbours_less_any_that_has_left_its_site_Å": [3.076, 3.096, 3.114, 3.133, 3.153]}, "charge_+2": {"plane": ["(0 0 1)", "(0 0 1)", null, "(1 0 0)", "(1 0 0)"], "change_in_formation_energy_meV": [41, 32, 0, 22, 15], "the_same_at_the_conduction_band_meV": [64, 49, 0, -160, -341], "mean_distance_from_an_empty_site_of_Se_to_its_neighbours_less_any_that_has_left_its_site_Å": [2.797, 2.82, 2.846, 2.877, 2.91]}, "charge_0": {"plane": ["(1 0 0)", "(1 0 0)", null, "(0 0 1)", "(0 0 1)"], "change_in_formation_energy_meV": [-242, -110, 0, 33, 40], "mean_distance_from_an_empty_site_of_Se_to_its_neighbours_less_any_that_has_left_its_site_Å": [2.343, 2.363, 2.381, 2.425, 2.463]}, "(+4/+2)_above_the_valence_band_eV": [0.353, 0.487, 0.615, 0.626, 0.644], "(+2/0)_above_the_valence_band_eV": [1.408, 1.479, 1.55, 1.555, 1.563]}, "uniaxial_stress_along_[1 1 0]_unless_another_is_named": {"strain_%": [-1.0, 0.0, 1.0], "stress_GPa": [-0.81, 0.0, 0.78], "volume_change_per_unit_strain": 0.43, "band_gap_eV": [2.31, 2.338, 2.292], "rise_of_the_valence_top_beyond_its_mean_slope_meV": [45, 0, 26], "what_spin–orbit_coupling_would_add_to_that_rise_meV": [-20, 0, -5], "charge_+4": {"direction": ["[0 1 -1]", null, "[0 1 1]"], "change_in_formation_energy_meV": [262, 0, -5], "the_same_at_the_conduction_band_meV": [151, 0, -187], "mean_distance_from_an_empty_site_of_Se_to_its_neighbours_less_any_that_has_left_its_site_Å": [3.109, 3.114, 3.128]}, "charge_+2": {"direction": ["[1 -1 0]", null, "[0 1 -1]"], "change_in_formation_energy_meV": [41, 0, 10], "the_same_at_the_conduction_band_meV": [-14, 0, -81], "mean_distance_from_an_empty_site_of_Se_to_its_neighbours_less_any_that_has_left_its_site_Å": [2.835, 2.846, 2.854]}, "charge_0": {"direction": ["[0 1 1]", null, "[1 1 0]"], "change_in_formation_energy_meV": [-81, 0, 5], "mean_distance_from_an_empty_site_of_Se_to_its_neighbours_less_any_that_has_left_its_site_Å": [2.372, 2.381, 2.4]}, "(+4/+2)_above_the_valence_band_eV": [0.505, 0.615, 0.623], "(+2/0)_above_the_valence_band_eV": [1.489, 1.55, 1.547]}}, "run_times": ["r²SCAN relaxation and search for lower states of the perfect supercell, in the DFT code (256 atoms): 343 s on 32 vCPUs (Intel Xeon).", "r²SCAN relaxation, in the DFT code, 8 runs (254 atoms): 367 to 1,010 s each on 16 vCPUs (AMD EPYC 9755).", "HSE06 relaxation and search for lower states of the perfect supercell, in the DFT code (256 atoms): 89 s on one H100.", "HSE06 relaxation and search for lower states, in the DFT code, 5 runs (254 atoms): 95 to 102 s each on one H100.", "HSE06 relaxations and searches for lower states under strain of the perfect supercell, in the DFT code, 7 runs (256 atoms): 170 to 339 s each on one H100.", "HSE06 relaxations and searches for lower states under strain, in the DFT code, 4 runs (254 atoms): 722 to 754 s each on one H100.", "DD-r²SCAN relaxation and search for lower states of the perfect supercell, in the DFT code (256 atoms): 132 s on one H100.", "DD-r²SCAN relaxation and search for lower states, in the DFT code, 3 runs (254 atoms): 136 to 141 s each on one H100.", "r²SCAN relaxation and search for lower states, in the DFT code, 3 runs (254 atoms): 547 to 667 s each on 32 vCPUs (AMD EPYC 9755)."]}